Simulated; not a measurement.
{"reaction": "WO2Cl2 + SiH3N(CH3)2 → WO(N(CH3)2)(SiH3O)Cl2", "what": "Addition in the gas: the Si–N(CH3)2 bond of SiH3N(CH3)2 adds across W=O, with N(CH3)2 going to W.", "about": "One reaction of two uncharged molecules in the gas. The first is a precursor for atomic layer or chemical vapour deposition, a fragment of one or the product of its earlier exchanges, and the other a co-reactant, etchant, by-product or radical that it may meet. Such reactions run where doses overlap, and are only analogues of those on a surface. The reaction was listed by rule, so the same pair may react faster in another way, and its molecules may never have been made. Each is taken as a monomer, though some, such as BH3 and many of Al's, dimerise. Formulas show which atoms are joined, and no multiple bonds.", "method": {"program": "PySCF 2.15.1, in Gaussian basis sets with density fitting. Elements beyond Kr have scalar-relativistic core potentials, and lighter ones no relativity.", "search": "The learned potential OrbMol-v2 searched each molecule's shapes, conformers and spins. It sought the path from random guesses with the bonds half made, and by drawing the free molecules together, and followed each saddle down on both sides. Isomers of one complex are taken to interconvert freely.", "structures": "The lowest few forms of each molecule and the lowest path's saddles were relaxed in ωB97X-D3(BJ), in def2-TZVP with def2-SVP on C and H. So were that path's intermediates, and the reactants' complex and the deepest one where the potential binds them by over 34 kJ/mol, in one whole spin. That functional also gave the harmonic vibrations (by finite differences), the dipoles, the Mayer bond orders and the Hirshfeld charges, whose free atoms are spherical, spin-restricted Hartree–Fock ones.", "energies": "Single points on those structures in def2-TZVPD, with no counterpoise correction. ωB97M-V is the main method, and each molecule has the spin that is lowest in it. Open shells are unrestricted, and so is a singlet saddle, pair's complex or molecule with a partly filled d shell, where ωB97X-D3(BJ) finds that lower. Those states were tested for stability only in that functional, from which the others start. The d⁰ molecules of Cr, Ru and Os were tested too, unless a doubt says otherwise, but are taken as open shells only where all four functionals prefer that by 8 kJ/mol or more, since exact exchange favours it. Other singlet molecules are restricted and untested. r²SCAN has no exact exchange, and usually puts barriers too low. Spin–orbit coupling is left out, but for the levels of free O, OH and halogen atoms, which are from separate first-order PBE0 runs in our DFT code.", "CCSD(T)": "On restricted Hartree–Fock orbitals with a frozen core, in def2-TZVPP, plus MP2's change on going to def2-QZVPP. It isn't extrapolated to a complete basis. Transition metals' outer s and p shells, and the d shells of Ga to Br and In to I, are correlated in these valence bases with no counterpoise correction, which overbinds their saddles and complexes (by up to 26 kJ/mol, or 39%, in a few tests in MP2).", "thermal_terms": "Ideal gases at 1 bar, of rigid rotors with unscaled harmonic vibrations, each in one conformer. The entropy of modes under about 100 cm⁻¹ is damped by Grimme's formula. All the methods share these terms.", "rates": "Transition-state theory from the free reactants over each saddle, with Eckart's tunnelling. That is in series with their meeting, as hard spheres 5 Å across, and with the products' parting, by detailed balance with such a meeting (or for a single product, with its falling apart at kT/h). They're forward rates, in the limit of high pressure, with any complex in a steady state. An error of 10 kJ/mol changes one eightfold at 300 °C. The shared entropies' error can be tenfold too, and isn't in the spread."}, "known_errors": ["Against measurements on small molecules, ωB97M-V missed three of our five marks. Its reaction enthalpies are off by 7 kJ/mol on average (8%) in 27 cases with no transition metal, which passed, and by 20 (24%) in 14 with one, which missed. Its 16 rates of abstraction are off threefold on average, which passed. Its 12 other rates are off twentyfold, and their changes between like cases by 106%, which missed. The worst are its only two of transition metals: Ti(NMe2)4 with NH3 is ten million times too slow, for no known reason, and Fe(CO)4 with H2, which changes spin, 20,000 times too fast. Its 20 activation energies are off by 7 kJ/mol (42%), which missed. In that order CCSD(T), which lacks that Ti case, is off by 6%, 16%, elevenfold, eightfold and 21%. Four more cases have no calculated rate. Nearly all the rates are of silanes and germanes, and none is of Mo, W, Ru, Rh or Ir, nor of an exchange between centres, a silylation, an addition to an oxo or a transfer of O.", "In 47 random cases with a rate, most of them small, a separate search from other random starts gave one over ten times higher in 1 (2%), by 300,000 times, and over ten times lower in 2.", "DFT refines only the potential's lowest saddle for a stage, unless that fails. "], "molecules": {"WO2Cl2": {"spin": "singlet", "charges_e": ["W +0.78"], "dipole_D": 1.84, "symmetry_number": 2}, "SiH3N(CH3)2": {"spin": "singlet", "reacting_bonds": ["Si–N 1.72 Å, order 1.11"], "charges_e": ["Si +0.34"], "dipole_D": 1.06, "symmetry_number": 1}, "WO(N(CH3)2)(SiH3O)Cl2": {"spin": "singlet", "reacting_bonds": ["W–N 1.90 Å, order 1.33", "Si–O 1.65 Å, order 1.04"], "charges_e": ["W +0.75", "Si +0.37"], "dipole_D": 4.27, "symmetry_number": 1}}, "the_parted_bond_in_the_product": "Si–N 4.68 Å, order 0.00", "reaction_enthalpy_at_298_K_kJ_mol": {"ωB97M-V": -106.5, "PW6B95-D3(BJ)": -109.4, "PBE0-D3(BJ)": -109.2, "r²SCAN-D4": -111.2, "CCSD(T)": -110.6, "range": "4.7 kJ/mol, 4% of their mean size", "signs": "agree"}, "of_which_zero_point_kJ_mol": 4.9, "reaction_entropy_at_298_K_J_mol_K": -163.9, "ωB97M-V_reaction_free_energy_at_1_bar_kJ_mol": {"100 °C": -44.1, "200 °C": -26.1, "300 °C": -8.1, "400 °C": 9.9}, "paths": [{"whole_spin": "singlet", "tries": 128, "path": "The lowest found. A lower one may exist.", "stages": [{"saddle_between": "the reactants' complex and the product, by descents on the potential, whose saddle is like this one", "imaginary_mode_cm-1": "238i", "enthalpy_over_the_free_reactants_at_298_K_kJ_mol": {"ωB97M-V": -16.9, "PW6B95-D3(BJ)": -19.6, "PBE0-D3(BJ)": -18.5, "r²SCAN-D4": -18.6, "CCSD(T)": -17.9, "range": "2.7 kJ/mol, 15% of their mean size", "signs": "agree"}, "of_which_zero_point_kJ_mol": 9.1, "entropy_at_298_K_J_mol_K": -209.6, "parting": ["Si–N 2.00 Å, order 0.61"], "forming": ["W–N 2.14 Å, order 0.64", "Si–O 1.86 Å, order 0.64"], "charge_on_the_first_reactants_atoms_e": -0.06, "structure_Å": "W 0.00 0.00 0.00; Cl -1.45 0.76 1.58; Cl -1.75 -0.64 -1.37; O 0.72 1.31 -0.75; O 1.23 -0.69 1.12; C 0.44 -2.88 -0.83; H 1.17 -3.66 -1.11; H 0.19 -3.02 0.23; H -0.47 -3.01 -1.43; N 1.03 -1.55 -1.05; C 1.33 -1.36 -2.48; H 0.41 -1.45 -3.08; H 1.77 -0.36 -2.63; H 2.05 -2.12 -2.80; Si 2.63 -1.39 0.13; H 3.12 -2.65 -0.55; H 3.35 -1.57 1.43; H 3.21 -0.21 -0.55"}], "lowest_complexes_found": [{"what": "the reactants' complex", "enthalpy_over_the_free_reactants_at_298_K_kJ_mol": {"ωB97M-V": -75.8, "PW6B95-D3(BJ)": -71.6, "PBE0-D3(BJ)": -69.6, "r²SCAN-D4": -67.3, "range": "8.5 kJ/mol, 12% of their mean size", "signs": "agree"}, "entropy_at_298_K_J_mol_K": -198.1, "parting": ["Si–N 1.81 Å, order 0.82"], "forming": ["W–N 2.28 Å, order 0.46", "Si–O 3.45 Å, order 0.00"], "charge_on_the_first_reactants_atoms_e": -0.25}]}], "rates": {"°C": [100, 200, 300, 400], "log10_rate_constant_cm3_per_molecule_and_s": {"ωB97M-V": [-15.0, -15.3, -15.5, -15.6], "PW6B95-D3(BJ)": [-14.6, -15.0, -15.3, -15.4], "PBE0-D3(BJ)": [-14.8, -15.2, -15.4, -15.5], "r²SCAN-D4": [-14.8, -15.1, -15.4, -15.5], "CCSD(T)": [-14.9, -15.2, -15.4, -15.5], "range": [0.4, 0.3, 0.2, 0.2]}, "ωB97M-V_log10_chance_per_collision": [-5.5, -5.8, -6.1, -6.2], "ωB97M-V_limited_at_300_°C_by": "a saddle", "ωB97M-V_tunnelling_factor_at_the_highest_saddle": [1.0, 1.0, 1.0, 1.0]}, "doubts": ["A single product has to lose its energy in collisions, so at a reactor's low pressure the rate can be far lower, or the product may fall apart in another way.", "Some of these results are doubtful; see the notes after them."], "notes_on_the_results": {"doubts": ["Its highest saddle lies below the free reactants in electronic energy, where transition-state theory overstates the rate. No barrier was sought on the way into the complex before it."]}, "run_times": ["search over shapes, conformers and spins, with the learned potential OrbMol-v2, 3 runs (5 to 18 atoms): 15 to 87 s each on 4 vCPUs (AMD EPYC, Intel Xeon).", "ωB97X-D3(BJ) relaxations and vibrations, and single points in four functionals, in PySCF (5 atoms): 180 s on 8 vCPUs (AMD EPYC).", "ωB97X-D3(BJ) relaxations and vibrations, and single points in four functionals, in PySCF (13 atoms): 245 s on 4 vCPUs (AMD EPYC).", "ωB97X-D3(BJ) relaxations and vibrations, and single points in four functionals, in PySCF (18 atoms): 2,385 s on 16 vCPUs (AMD EPYC).", "search for a reaction's path, with the learned potential OrbMol-v2, 2 runs (18 atoms): 504 to 521 s each on 16 vCPUs (AMD EPYC).", "ωB97X-D3(BJ) saddle search and vibrations, and single points in four functionals, in PySCF (18 atoms): 1,047 s on 16 vCPUs (AMD EPYC).", "ωB97X-D3(BJ) relaxation of a complex, its vibrations, and single points in four functionals, in PySCF (18 atoms): 1,024 s on 16 vCPUs (AMD EPYC).", "CCSD(T) in a triple-zeta basis, and MP2 in that and a quadruple-zeta one, in PySCF, 2 runs (18 atoms): 7,366 to 12,466 s each on 32 vCPUs (AMD EPYC).", "CCSD(T) in a triple-zeta basis, and MP2 in that and a quadruple-zeta one, in PySCF, 2 runs (5 to 13 atoms): 248 to 349 s each on 8 vCPUs (AMD EPYC)."]}